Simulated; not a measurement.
{"formula": "FrK2As", "space_group": "Fm-3m", "property": "effective masses", "method": {"name": "r²SCAN+rVV10 without spin–orbit coupling or phonons, as the bare bands' conductivity masses, averaged over each edge's carriers at 300 K", "program": "The DFT code and BoltzTraP2 26.3.1", "known_error": "In our tests against HSE06 with spin–orbit coupling, r²SCAN's mean masses were 8% off for the electrons of 12 semiconductors and 13% off for the holes of nine, which were mostly too light."}, "notes": ["The distance to the next band is the least at one k-point, among the states within 0.1 eV of the edge.", "Spin–orbit coupling on its heavy atoms can change the masses markedly.", "Spin–orbit coupling splits a degenerate valence top, and in our tests on nine cubic crystals made the holes' density-of-states mass 1.8 times lighter.", "The remaining notes are on the crystal's structure and ground state.", "Nearly all the compounds of Fr from which the hull is built are copies of like elements' compounds, so a missing competing phase is likelier than usual.", "The gap in r²SCAN+rVV10 is typically 20 to 30% too narrow, by our tests."], "values": {"electron_mass_mₑ": 0.15, "electron_density_of_states_mass_mₑ": 0.14, "effective_density_of_conduction_states_at_300_K_per_cm3": 1.3e+18, "conduction_bottom_at": "Γ", "distance_to_the_next_conduction_band_eV": 1.22, "hole_mass_mₑ": 1.1, "hole_density_of_states_mass_mₑ": 13, "effective_density_of_valence_states_at_300_K_per_cm3": 1.2e+21, "valence_top_at": "X", "distance_to_the_next_valence_band_eV": 0.0}, "structure": {"cell": {"a": 8.287}, "sites": [["Fr", "4a", 0, 0, 0], ["K", "8c", 0.25, 0.25, 0.25], ["As", "4b", 0.5, 0.5, 0.5]], "relaxed_in": "r²SCAN+rVV10", "starting_structure": "a guess, made by putting other elements into another crystal's structure, with its cell estimated from like compounds, by learned potentials and a fit to DFT's volumes"}, "ground_state": {"method": "r²SCAN+rVV10", "program": "dft", "energy_above_hull_meV_per_atom": 6, "magnetic_order": "none"}, "notes_on_the_results": {"notes": ["The valence band comes within 0.02 eV of its top at Γ too.", "Two bands meet at the valence top, to within 5 meV."]}, "run_times": {"this_property": ["r²SCAN+rVV10 single point with band energies, 5 runs (4 atoms, 4×4×4 k-mesh): from 9 s (bands at 111 k-points) to 44 s (bands at 244 k-points) on 4 vCPUs (Intel Xeon), summing to 1.7 min.", "r²SCAN+rVV10 single point with band energies, 2 runs (4 atoms, 4×4×4 k-mesh, bands at 320 k-points): 9 to 10 s each on 16 vCPUs (Intel Xeon).", "BoltzTraP2, band interpolation and Boltzmann transport (4 atoms, 4 bands, 596 irreducible k-points): 14 s on 4 vCPUs (Intel Xeon).", "Together these used 13 vCPU-minutes."]}}